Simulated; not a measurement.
{"reaction": "WF6 + SiH2 → W(SiH2F)F5", "what": "Insertion in the gas: SiH2 inserts into the W–F bond.", "about": "One reaction of two uncharged molecules in the gas. The first is a precursor for atomic layer or chemical vapour deposition, a fragment of one or the product of its earlier exchanges, and the other a co-reactant, etchant, by-product or radical that it may meet. Such reactions run where doses overlap, and are only analogues of those on a surface. The reaction was listed by rule, so the same pair may react faster in another way, and its molecules may never have been made. Each is taken as a monomer, though some, such as BH3 and many of Al's, dimerise. Formulas show which atoms are joined, and no multiple bonds.", "method": {"program": "PySCF 2.15.1, in Gaussian basis sets with density fitting. Elements beyond Kr have scalar-relativistic core potentials, and lighter ones no relativity.", "search": "The learned potential OrbMol-v2 searched each molecule's shapes, conformers and spins. It sought the path from random guesses with the bonds half made, and by drawing the free molecules together, and followed each saddle down on both sides. Isomers of one complex are taken to interconvert freely.", "structures": "The lowest few forms of each molecule and the lowest path's saddles were relaxed in ωB97X-D3(BJ), in def2-TZVP with def2-SVP on C and H. So were that path's intermediates, and the reactants' complex and the deepest one where the potential binds them by over 34 kJ/mol, in one whole spin. That functional also gave the harmonic vibrations (by finite differences), the dipoles, the Mayer bond orders and the Hirshfeld charges, whose free atoms are spherical, spin-restricted Hartree–Fock ones.", "energies": "Single points on those structures in def2-TZVPD, with no counterpoise correction. ωB97M-V is the main method, and each molecule has the spin that is lowest in it. Open shells are unrestricted, and so is a singlet saddle, pair's complex or molecule with a partly filled d shell, where ωB97X-D3(BJ) finds that lower. Those states were tested for stability only in that functional, from which the others start. The d⁰ molecules of Cr, Ru and Os were tested too, unless a doubt says otherwise, but are taken as open shells only where all four functionals prefer that by 8 kJ/mol or more, since exact exchange favours it. Other singlet molecules are restricted and untested. r²SCAN has no exact exchange, and usually puts barriers too low. Spin–orbit coupling is left out, but for the levels of free O, OH and halogen atoms, which are from separate first-order PBE0 runs in our DFT code.", "CCSD(T)": "On restricted Hartree–Fock orbitals with a frozen core, in def2-TZVPP, plus MP2's change on going to def2-QZVPP. It isn't extrapolated to a complete basis. Transition metals' outer s and p shells, and the d shells of Ga to Br and In to I, are correlated in these valence bases with no counterpoise correction, which overbinds their saddles and complexes (by up to 26 kJ/mol, or 39%, in a few tests in MP2).", "thermal_terms": "Ideal gases at 1 bar, of rigid rotors with unscaled harmonic vibrations, each in one conformer. The entropy of modes under about 100 cm⁻¹ is damped by Grimme's formula. All the methods share these terms.", "rates": "Transition-state theory from the free reactants over each saddle, with Eckart's tunnelling. That is in series with their meeting, as hard spheres 5 Å across, and with the products' parting, by detailed balance with such a meeting (or for a single product, with its falling apart at kT/h). They're forward rates, in the limit of high pressure, with any complex in a steady state. An error of 10 kJ/mol changes one eightfold at 300 °C. The shared entropies' error can be tenfold too, and isn't in the spread."}, "known_errors": ["Against measurements on small molecules, ωB97M-V missed three of our five marks. Its reaction enthalpies are off by 7 kJ/mol on average (8%) in 27 cases with no transition metal, which passed, and by 20 (24%) in 14 with one, which missed. Its 16 rates of abstraction are off threefold on average, which passed. Its 12 other rates are off twentyfold, and their changes between like cases by 106%, which missed. The worst are its only two of transition metals: Ti(NMe2)4 with NH3 is ten million times too slow, for no known reason, and Fe(CO)4 with H2, which changes spin, 20,000 times too fast. Its 20 activation energies are off by 7 kJ/mol (42%), which missed. In that order CCSD(T), which lacks that Ti case, is off by 6%, 16%, elevenfold, eightfold and 21%. Four more cases have no calculated rate. Nearly all the rates are of silanes and germanes, and none is of Mo, W, Ru, Rh or Ir, nor of an exchange between centres, a silylation, an addition to an oxo or a transfer of O.", "In 47 random cases with a rate, most of them small, a separate search from other random starts gave one over ten times higher in 1 (2%), by 300,000 times, and over ten times lower in 2.", "DFT refines only the potential's lowest saddle for a stage, unless that fails. "], "molecules": {"WF6": {"spin": "singlet", "reacting_bonds": ["W–F 1.84 Å, order 1.09"], "charges_e": ["W +0.99"], "dipole_D": 0.0, "symmetry_number": 24}, "SiH2": {"spin": "singlet", "dipole_D": 0.27, "symmetry_number": 2}, "W(SiH2F)F5": {"spin": "singlet", "reacting_bonds": ["W–Si 2.54 Å, order 0.92", "Si–F 1.60 Å, order 1.11"], "charges_e": ["W +0.82", "Si +0.34"], "dipole_D": 1.3, "symmetry_number": 1}}, "the_parted_bond_in_the_product": "W–F 3.47 Å, order 0.02", "reaction_enthalpy_at_298_K_kJ_mol": {"ωB97M-V": -191.4, "PW6B95-D3(BJ)": -203.7, "PBE0-D3(BJ)": -206.0, "r²SCAN-D4": -200.8, "CCSD(T)": -195.7, "range": "14.6 kJ/mol, 7% of their mean size", "signs": "agree"}, "of_which_zero_point_kJ_mol": 16.8, "reaction_entropy_at_298_K_J_mol_K": -129.4, "ωB97M-V_reaction_free_energy_at_1_bar_kJ_mol": {"100 °C": -142.4, "200 °C": -128.6, "300 °C": -114.7, "400 °C": -100.8}, "paths": [{"whole_spin": "singlet", "tries": 240, "path": "The lowest found. A lower one may exist.", "stages": [{"saddle_between": "the reactants' complex and the product, by descents in DFT", "imaginary_mode_cm-1": "202i", "enthalpy_over_the_free_reactants_at_298_K_kJ_mol": {"ωB97M-V": 13.1, "PW6B95-D3(BJ)": 1.4, "PBE0-D3(BJ)": 3.1, "r²SCAN-D4": -4.5, "CCSD(T)": 18.3, "range": "22.8 kJ/mol, 282% of their mean size", "signs": "differ"}, "of_which_zero_point_kJ_mol": 8.3, "entropy_at_298_K_J_mol_K": -122.6, "parting": ["W–F 1.91 Å, order 0.80"], "forming": ["W–Si 3.34 Å, order 0.15", "Si–F 2.19 Å, order 0.21"], "charge_on_the_first_reactants_atoms_e": 0.12, "structure_Å": "W 0.00 0.00 0.00; F 1.50 -0.77 0.73; F 0.68 1.52 0.74; F -0.98 -0.44 1.48; F -1.41 1.04 -0.52; F 0.85 0.26 -1.59; F -0.39 -1.78 -0.57; Si -1.65 -1.70 -2.36; H -0.62 -2.57 -3.04; H -2.44 -2.84 -1.76"}]}], "rates": {"°C": [100, 200, 300, 400], "log10_rate_constant_cm3_per_molecule_and_s": {"ωB97M-V": [-14.7, -14.2, -13.8, -13.6], "PW6B95-D3(BJ)": [-13.1, -12.9, -12.8, -12.7], "PBE0-D3(BJ)": [-13.3, -13.1, -12.9, -12.8], "r²SCAN-D4": [-12.3, -12.3, -12.3, -12.2], "CCSD(T)": [-15.4, -14.8, -14.3, -14.0], "range": [3.1, 2.5, 2.0, 1.8]}, "ωB97M-V_log10_chance_per_collision": [-5.3, -4.9, -4.6, -4.3], "ωB97M-V_limited_at_300_°C_by": "a saddle", "ωB97M-V_tunnelling_factor_at_the_highest_saddle": [1.0, 1.0, 1.0, 1.0]}, "doubts": ["A single product has to lose its energy in collisions, so at a reactor's low pressure the rate can be far lower, or the product may fall apart in another way."], "run_times": ["search over shapes, conformers and spins, with the learned potential OrbMol-v2, 3 runs (3 to 10 atoms): 13 to 31 s each on 4 vCPUs (Intel Xeon).", "ωB97X-D3(BJ) relaxations and vibrations, and single points in four functionals, in PySCF, 2 runs (7 to 10 atoms): 278 to 1,128 s each on 8 vCPUs (AMD EPYC).", "ωB97X-D3(BJ) relaxations and vibrations, and single points in four functionals, in PySCF (3 atoms): 13 s on 4 vCPUs (AMD EPYC).", "search for a reaction's path, with the learned potential OrbMol-v2, 2 runs (10 atoms): 256 to 352 s each on 16 vCPUs (AMD EPYC).", "ωB97X-D3(BJ) saddle search and vibrations, and single points in four functionals, in PySCF (10 atoms): 1,232 s on 8 vCPUs (AMD EPYC).", "CCSD(T) in a triple-zeta basis, and MP2 in that and a quadruple-zeta one, in PySCF, 3 runs (7 to 10 atoms): 630 to 1,899 s each on 16 vCPUs (AMD EPYC, Intel Xeon).", "CCSD(T) in a triple-zeta basis, and MP2 in that and a quadruple-zeta one, in PySCF (3 atoms): 7 s on 4 vCPUs (AMD EPYC)."]}